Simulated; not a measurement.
{"formula": "Ti5AlSb3", "space_group": "P6_3/mcm", "property": "Bader charges", "method": {"name": "r²SCAN, with Bader's analysis of the density", "program": "our DFT code", "known_error": "In our tests on over 100 crystals, our DFT code's and VASP's mean charges of an element differed by 0.01 e in the median, and by about 0.3 e at most, in perchlorates, where our DFT code's match a calculation with all the electrons."}, "notes": ["Sites are numbered by element in the order of the structure's list, and are given only where an element's atoms differ by 0.05 e or more.", "A Bader charge is not an oxidation state: in a salt it's usually smaller, and in an alloy it also counts how the atoms share the space.", "Our own script averages the atoms' charges, and gives any maximum of the density on a bond between two like atoms of a non-metal or metalloid to those atoms.", "Electrons between the atoms, as in an electride, count as an atom's unless the density has a maximum there.", "The values leave out spin–orbit coupling."], "values": {"mean_charges_e": {"Ti": 1.01, "Al": -0.6, "Sb": -1.48}, "charges_of_unlike_sites_e": {"Ti1": 0.96, "Ti2": 1.04}, "mean_basin_volumes_Å3": {"Ti": 12.2, "Al": 17.6, "Sb": 27.5}}, "structure": {"cell": {"a": 8.22, "c": 5.507}, "sites": [["Ti", "4d", "1/3", "2/3", 0], ["Ti", "6g", 0.2723, 0, 0.25], ["Al", "2b", 0, 0, 0], ["Sb", "6g", 0.6139, 0, 0.25]], "relaxed_in": "r²SCAN", "starting_structure": "a guess, made by putting other elements into another crystal's structure, and relaxing or resizing it with learned potentials"}, "ground_state": {"method": "r²SCAN", "program": "our DFT code", "energy_above_hull_meV_per_atom": 0, "magnetic_order": "none"}, "run_times": {"this_property": ["Our DFT code, r²SCAN single point with Bader charges (18 atoms, 324 k-points): 43 s on 4 vCPUs (AMD EPYC)."]}}